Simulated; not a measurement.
{"film": "amorphous InGaZnO₄ of low density (5.24 g/cm³)", "defect": "an oxygen vacancy", "series": "Oxygen vacancies in amorphous InGaZnO₄ of low density (5.24 g/cm³), from site to site", "method": "Plane-wave PAW DFT in our DFT code, at the one k-point (¼, ¼, ¼) and at the film's own fixed lattice. r²SCAN found the structures, with the middle of a smooth cutoff at 330 eV in the searches and then at 540 eV. HSE06, DD-PBE0 and HISS are single points at those structures, at 510 eV. DD-PBE0 has 1/ε∞ = 0.307 of exact exchange, by the film's calculated ε∞, and HISS is a double range-separated hybrid. An even number of electrons was relaxed without spin, and then tested for a lower magnetic state in r²SCAN, but in the hybrids only at saddles with a narrow gap. \"HSE06, relaxed\" is no single point, but has each structure converged again in HSE06. At each charge DFT relaxed starting structures about the site, and for a full shell that stayed there a learned potential proposed more. The lowest form at the site was taken, which needn't be the lowest in the cell. Where hops were searched, it then settled, step by step, into any lower minimum that it reaches with its electrons kept, either over less than 0.2 eV or, if that minimum is no hop away, by a way no higher than its lowest hop. Values are for the settled form unless they say otherwise. A vacancy lies at that O site of the perfect film which is left over when all O are matched to those by the least movement, so it can move while trapped electrons stay on some of the same metals. An ionised one often settles at another site, and its main level then includes that move. Annealing, which wasn't done, would let an ionised one find lower sites and the glass close up further about it, and so raise its levels. A hop moves an O or H by over 1.5 Å to another site, or changes what an H is bonded to. It keeps any trapped electrons at every minimum and saddle on its way, and in r²SCAN has a barrier back of at least 0.15 eV. Its barrier is r²SCAN's highest saddle over the start, with no zero-point energy or correction for images. Where it has several, those within 0.1 eV of that one were tested too, and some lower ones, as where its prefactor is large. Its rate adds the waiting time over any of them that lengthens the wait by a quarter or more in some method. An untested one may still be the slowest. A rate is along that one way, and counts no time in any minimum but the start. A hop's end may fall further. A single hop may be undone, so these aren't the activation energies of diffusion. Climbing-image nudged elastic bands (NEBs) ran towards the likeliest neighbouring minima. A saddle was sought at each hump, and any that converged was relaxed down both sides, until saddles, or NEBs with no hump, joined the two ends, or a few rounds had run. The lowest hops found are given, with each sort of end in turn. Rates are from harmonic transition-state theory with quantum modes and no thermal expansion, times Skodje and Truhlar's tunnelling factor for a parabolic barrier. A prefactor is one saddle's rate divided by exp(−barrier/kT), so it includes the zero-point energy, which the barrier leaves out. Every method's rate has r²SCAN's prefactor, in which any other mode within 15 cm⁻¹ of zero counts as 15. The modes are the whole cell's, at the lower cutoff. Structures and charges are r²SCAN's. In, Ga and Zn count as bonded to O within 2.65, 2.35 and 2.5 Å, and to H within 2.45, 2.2 and 2.25. A bond to O is broken or made if it passes that by 0.15 Å on both sides. Coordinates are in Å from the O, the vacant site, the H or the middle of two H.", "film's_making": "The film is modelled by 8 cubic, periodic and stoichiometric cells of 168 atoms, with no surface and no hydrogen of their own. A learned potential cooled each from a melt, at 10 K/ps from 1,900 to 700 K, in a swollen box that it then released, which left it less dense, with wider voids. r²SCAN relaxed the cells to zero pressure, though a cube keeps a shear stress of about 1 GPa, and aged them: it put a vacancy (neutral, and +2) or a proton at each O, or a hydride beside each metal atom, relaxed, undid that and relaxed again, and kept any form that was over 0.04 eV lower with no O–O or metal–metal bond. A wider search can still find lower ones. A sputtered or ALD film isn't made so, and its structure may differ.", "known_errors": "At 34 sites r²SCAN's search was repeated with twice the effort and another seed. Of their 50 lowest barriers, 37 stayed within 0.05 eV. The rest moved by a median of 24%, and three several-fold, mostly as the defect began in another form. At the full cutoff and with opposite finite differences, 12 hops' r²SCAN prefactors moved by 0.08 of a decade (root mean square; 20%), but the harmonic approximation itself wasn't tested. Converged again in cells eight times as large, in r²SCAN at the lower cutoff, 61 barriers moved by 0.10 eV (root mean square; 12% of their mean), and most where the defect rearranges the film widely. Nine more had saddles whose filled level lay over r²SCAN's conduction edge or within 0.3 eV of it, and at least four of those ionised. Even with their electrons kept at the defect, the nine fell by 25% on average (17% in HSE06 at those structures), and two by over 75%. At the same structures, 31 r²SCAN barriers differed in VASP by 0.05 eV (root mean square; 6%). Against the RPA at the same structures, 36 barriers of defects with H were on average 12% lower in r²SCAN, and 7 to 8% in HSE06 and DD-PBE0, while HISS's scattered by 12%. For 24 of bare vacancies, the root mean square difference was 5% in HSE06 and DD-PBE0, 10% in r²SCAN and 14% in HISS. ", "lab_check": "We found no measured barrier or rate that is known to be this defect's, so these values are unchecked. Models of films' anneals and transistors' drift that were built on like calculations have missed their tests against measurements.", "cell": {"atoms": "In24 Ga24 Zn24 O96", "side_Å": 13.47, "film's_density_g/cm³": 5.24}, "site": "cell 3, site 156 (Ga2Zn), an O that was chosen at random, apart from its cell's others", "charges": [{"charge": "+2", "start": {"vacant_O_site_in_the_perfect_film": {"its_metals_(and_how_many_O_each_has)": "Ga at 1.80 Å (4 O), Ga at 1.87 Å (4 O), Zn at 1.95 Å (4 O)", "Bader_charge_e": -1.32, "electron's_potential_energy_over_the_mean_at_O_eV": -0.22}}, "search": "10 relaxations at neighbouring places, 17 NEBs and 17 saddles", "hops": [{"hop": "the vacancy moves", "saddles_on_the_way": 1, "film's_change": {"furthest_move": "O by 1.86 Å", "move_over_0.5_Å": "4 O, 1 Zn and 2 In", "bonds_broken": "2 In–O and 2 Zn–O", "bonds_made": "2 In–O, 1 Ga–O and 1 Zn–O"}, "saddle": {"its_unstable_mode_moves_most": "O", "moving_O's_metals": "Ga at 1.85 Å (4 O), Zn at 2.10 Å (5 O), In at 2.13 Å (5 O)", "atoms_within_3.5_Å_of_the_moving_O_xyz": "O 0.00 0.00 0.00; Ga -0.52 1.77 0.11; Zn 0.61 -1.90 0.64; In -1.32 -0.55 -1.57; O -0.57 -2.35 -0.87; O -1.80 1.59 -1.17; Ga -1.02 0.10 2.50; O 0.78 -0.40 2.58; O -1.23 1.83 1.80; O 0.99 2.80 -0.20; O 2.34 -2.09 -0.20; In 3.38 -0.42 -0.20; Zn 1.79 2.31 -1.79", "imaginary_wavenumber_cm⁻¹": 98}, "end": {"metals_about_the_emptied_site": "In2Zn"}, "end_over_the_start_eV": {"r²SCAN": 0.31, "HSE06": 0.3, "DD-PBE0": 0.31, "HISS": 0.32, "HSE06, relaxed": 0.32}, "barrier_eV": {"r²SCAN": 0.64, "HSE06": 0.6, "DD-PBE0": 0.59, "HISS": 0.56, "HSE06, relaxed": 0.6}, "barrier's_range_across_methods": {"eV": 0.08, "percent_of_their_mean": 13}, "zero-point_change_eV": 0.0, "rates": {"100 °C": {"prefactor_THz": 6.1, "log10_of_the_rate_per_second": {"r²SCAN": 4.2, "HSE06": 4.7, "DD-PBE0": 4.9, "HISS": 5.2, "HSE06, relaxed": 4.6}, "range_in_decades": 1.1}, "250 °C": {"prefactor_THz": 6.7, "log10_of_the_rate_per_second": {"r²SCAN": 6.7, "HSE06": 7.1, "DD-PBE0": 7.2, "HISS": 7.4, "HSE06, relaxed": 7.0}, "range_in_decades": 0.8}, "400 °C": {"prefactor_THz": 7.1, "log10_of_the_rate_per_second": {"r²SCAN": 8.1, "HSE06": 8.4, "DD-PBE0": 8.5, "HISS": 8.7, "HSE06, relaxed": 8.3}, "range_in_decades": 0.6}}}, {"hop": "the vacancy moves", "saddles_on_the_way": 2, "at_the_highest": "a rearrangement on the way", "film's_change": {"furthest_move": "O by 2.01 Å", "move_over_0.5_Å": "10 O, 4 Ga, 3 In and 1 Zn", "bonds_broken": "3 In–O, 3 Ga–O and 1 Zn–O", "bonds_made": "3 In–O, 3 Ga–O and 4 Zn–O"}, "saddle": {"its_unstable_mode_moves_most": "Ga", "moving_O's_metals": "Zn at 1.98 Å (4 O), In at 2.07 Å (5 O), In at 2.19 Å (5 O)", "atoms_within_3.5_Å_of_the_moving_O_xyz": "O 0.00 0.00 0.00; Zn 0.52 1.80 -0.64; In -1.87 -0.71 -0.50; In 2.02 -0.52 0.66; O 2.39 1.00 -0.87; O -2.65 1.29 0.07; O -0.12 2.83 0.88; O -1.61 -2.57 0.47; Ga -1.74 2.15 1.33; O 1.63 -2.47 0.94; O -2.22 0.42 -2.45; O 0.47 2.18 -2.51; Zn -0.05 -3.04 1.57", "imaginary_wavenumber_cm⁻¹": 59}, "end": {"metals_about_the_emptied_site": "In2Ga"}, "end_over_the_start_eV": {"r²SCAN": 0.25, "HSE06": 0.38, "DD-PBE0": 0.48, "HISS": 0.6}, "barrier_eV": {"r²SCAN": 0.8, "HSE06": 0.92, "DD-PBE0": 1.04, "HISS": 1.24, "HSE06, relaxed": 0.94}, "barrier's_range_across_methods": {"eV": 0.44, "percent_of_their_mean": 45}, "zero-point_change_eV": -0.1, "rates": {"100 °C": {"prefactor_THz": 22.0, "log10_of_the_rate_per_second": {"r²SCAN": 2.6, "HSE06": 0.9, "DD-PBE0": -0.7, "HISS": -3.4, "HSE06, relaxed": 0.6}, "range_in_decades": 6.0}, "250 °C": {"prefactor_THz": 14.0, "log10_of_the_rate_per_second": {"r²SCAN": 5.5, "HSE06": 4.3, "DD-PBE0": 3.1, "HISS": 1.2, "HSE06, relaxed": 4.1}, "range_in_decades": 4.3}, "400 °C": {"prefactor_THz": 12.0, "log10_of_the_rate_per_second": {"r²SCAN": 7.1, "HSE06": 6.2, "DD-PBE0": 5.3, "HISS": 3.8, "HSE06, relaxed": 6.0}, "range_in_decades": 3.3}}, "notes": ["At the end, relaxing in HSE06 led to another structure, with a move of 0.7 Å, so that has no value."]}, {"hop": "the vacancy moves", "saddles_on_the_way": 1, "film's_change": {"furthest_move": "O by 1.78 Å", "move_over_0.5_Å": "3 O and 1 Zn", "bonds_broken": "2 In–O and 2 Zn–O", "bonds_made": "2 In–O, 1 Ga–O and 1 Zn–O"}, "saddle": {"its_unstable_mode_moves_most": "O", "moving_O's_metals": "Ga at 1.83 Å (4 O), In at 2.05 Å (5 O)", "atoms_within_3.5_Å_of_the_moving_O_xyz": "O 0.00 0.00 0.00; Ga 1.53 0.96 0.27; In 0.65 -1.20 -1.53; Ga 0.59 -0.54 2.48; O 1.06 1.26 2.05; O 2.58 -0.22 -0.88; O -3.05 -1.15 0.48; O 1.32 -2.98 -0.83; O -1.10 -1.96 -2.53; O -2.72 0.63 -1.93; O 0.38 0.09 -3.38; O -0.27 -2.26 2.59", "imaginary_wavenumber_cm⁻¹": 130}, "end": {"metals_about_the_emptied_site": "In2GaZn"}, "end_over_the_start_eV": {"r²SCAN": 0.98, "HSE06": 1.21, "DD-PBE0": 1.3, "HISS": 1.5}, "barrier_eV": {"r²SCAN": 1.21, "HSE06": 1.42, "DD-PBE0": 1.5, "HISS": 1.68}, "barrier's_range_across_methods": {"eV": 0.47, "percent_of_their_mean": 32}, "zero-point_change_eV": -0.06, "rates": {"100 °C": {"prefactor_THz": 69.0, "log10_of_the_rate_per_second": {"r²SCAN": -2.5, "HSE06": -5.4, "DD-PBE0": -6.4, "HISS": -8.8}, "range_in_decades": 6.4}, "250 °C": {"prefactor_THz": 55.0, "log10_of_the_rate_per_second": {"r²SCAN": 2.1, "HSE06": 0.0, "DD-PBE0": -0.7, "HISS": -2.4}, "range_in_decades": 4.5}, "400 °C": {"prefactor_THz": 50.0, "log10_of_the_rate_per_second": {"r²SCAN": 4.6, "HSE06": 3.1, "DD-PBE0": 2.5, "HISS": 1.1}, "range_in_decades": 3.5}}, "notes": ["At the saddle, relaxing in HSE06 led to another structure, with a move of 0.5 Å, so that has no value.", "At the end, relaxing in HSE06 led to another structure, with a move of 1.6 Å, so that has no value."]}]}, {"charge": "0", "start": {"vacant_O_site_in_the_perfect_film": {"its_metals_(and_how_many_O_each_has)": "Ga at 1.80 Å (4 O), Ga at 1.87 Å (4 O), Zn at 1.95 Å (4 O)", "Bader_charge_e": -1.32, "electron's_potential_energy_over_the_mean_at_O_eV": -0.22}, "trapped_electrons": {"of_the_highest_filled_level": "Ga with 3 O has 24% (and gains 0.77 e), Zn with 3 O has 20% (and gains 0.43 e)", "closest_of_those_metals": "Ga–Zn at 2.50 Å, against 3.30 in the perfect film"}}, "search": "11 relaxations at neighbouring places, 25 NEBs and 26 saddles", "ionising": "It can give electrons to the conduction band. In r²SCAN the lowest such way found has its top 1.00 eV over the start. That is only an upper bound, and has no rate, since the band lies well over its true edge at this k-point. That way is lower than any hop that was found at this charge, so in r²SCAN it would probably ionise first.", "hops": [{"hop": "the vacancy moves", "saddles_on_the_way": 3, "film's_change": {"furthest_move": "O by 3.04 Å", "move_over_0.5_Å": "6 O, 1 Ga, 2 In and 1 Zn", "bonds_broken": "6 In–O, 1 Ga–O and 1 Zn–O", "bonds_made": "3 In–O, 1 Ga–O and 1 Zn–O"}, "saddle": {"its_unstable_mode_moves_most": "O", "moving_O's_metals": "Ga at 1.87 Å (3 O), Ga at 2.02 Å (4 O), In at 2.25 Å (5 O)", "atoms_within_3.5_Å_of_the_moving_O_xyz": "O 0.00 0.00 0.00; Ga -0.71 -0.95 1.45; Ga 1.21 -1.60 -0.25; In -0.25 2.23 -0.16; O -0.63 0.20 2.90; O -2.26 -1.81 0.92; O 1.00 -2.17 -1.99; O -0.64 2.10 -2.22; O 1.10 2.73 1.35; O 3.04 -1.30 -0.50", "imaginary_wavenumber_cm⁻¹": 126}, "end": {"trapped_electrons": {"of_the_highest_filled_level": "Ga with 3 O has 24% (and gains 0.71 e), In with 4 O has 14% (and gains 0.46 e)", "closest_of_those_metals": "Ga–In at 2.73 Å, against 3.44 in the perfect film"}, "metals_about_the_emptied_site": "In2Ga"}, "end_over_the_start_eV": {"r²SCAN": 0.02, "HSE06": -0.17, "DD-PBE0": -0.26, "HISS": -0.43, "HSE06, relaxed": -0.16}, "barrier_eV": {"r²SCAN": 1.53, "HSE06": 1.72, "DD-PBE0": 1.92, "HISS": 2.06, "HSE06, relaxed": 1.73}, "barrier's_range_across_methods": {"eV": 0.53, "percent_of_their_mean": 30}, "zero-point_change_eV": -0.04, "rates": {"100 °C": {"prefactor_THz": 19.0, "log10_of_the_rate_per_second": {"HSE06": -9.9, "DD-PBE0": -12.7, "HISS": -14.6}, "range_in_decades": 4.7}, "250 °C": {"prefactor_THz": 17.0, "log10_of_the_rate_per_second": {"HSE06": -3.3, "DD-PBE0": -5.3, "HISS": -6.6}, "range_in_decades": 3.3}, "400 °C": {"prefactor_THz": 16.0, "log10_of_the_rate_per_second": {"HSE06": 0.4, "DD-PBE0": -1.2, "HISS": -2.2}, "range_in_decades": 2.6}}, "notes": ["At the saddle, in r²SCAN and relaxed HSE06, the highest filled level lies over the conduction edge or within 0.3 eV of it, so in a larger cell the band may take its electrons."]}]}], "note_on_the_runs": "A run of rough relaxations has up to four, with the time of all and the steps of the longest.", "run_times": ["rough r²SCAN relaxations of a search, in our DFT code, 6 runs (167 atoms): 283 to 515 s each on 8 vCPUs (AMD EPYC).", "rough r²SCAN bands, with their saddles and descents, in our DFT code, 42 runs (167 atoms): 132 to 2,573 s each on 8 vCPUs (AMD EPYC, Intel Xeon).", "r²SCAN saddle search and single point, in our DFT code, 5 runs (167 atoms): 288 to 583 s each on 8 vCPUs (AMD EPYC).", "single points in HSE06, DD-PBE0, HISS, with the search for lower states, in our DFT code, 8 runs (167 atoms): 39 to 130 s each on one H200.", "HSE06 saddle search and single point, in our DFT code, 4 runs (167 atoms): 32 to 74 s each on one H200.", "r²SCAN relaxation and single point, in our DFT code, 4 runs (167 atoms): 226 to 411 s each on 8 vCPUs (AMD EPYC, Intel Xeon).", "HSE06 relaxation and single point, in our DFT code, 4 runs (167 atoms): 26 to 31 s each on one H200.", "the whole cell's rough r²SCAN force constants, by finite differences, in our DFT code, 6 runs (167 atoms): 168 to 204 s each on one H200."]}